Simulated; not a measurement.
{"formula": "La3TcO7", "space_group": "Cmcm", "property": "magnetic ground state among collinear orders", "method": {"name": "r²SCAN", "program": "dft", "known_error": "On insulators without a U in our tests, it told rightly whether a magnet has a net moment or is an antiferromagnet in 124 of 135, missed measured ordered moments by 0.4 μB on average, and gave an order to 9 of 22 that really have none. Its competing phases and elements may have used any of our builds. Put on one zero, their energies agreed within 0.13 meV per atom in nine of ten, but about one magnetic run in fifty ended in another state."}, "notes": ["The moments are spins alone, and a site's is that within a sphere whose radius is about 0.4 of its atom's shortest bond. That holds only a third to three quarters of a 4d or 5d ion's spin.", "A label such as O3 counts that element's sites, in the structure's order."], "caution": "Some of these results are doubtful; see the notes after them.", "values": {"magnetic_order": "antiferromagnetic", "kind_of_order_is_decided_in_this_method": true, "net_moment_μB_per_formula_unit": 0.0, "site_moments_μB": {"Tc": [1.03, -1.03], "O3": [0.04, -0.04]}, "list_of_orders": [{"order": "the ground state's order (spins opposed in all of the Tc–Tc pairs at 3.84 Å and none at 6.72 Å)", "energy_meV_per_magnetic_atom": -21}, {"order": "spins opposed in all of the Tc–Tc pairs at 3.84 Å and half at 6.72 Å", "energy_meV_per_magnetic_atom": -20}, {"order": "spins opposed in all of the Tc–Tc pairs at 3.84 Å and all at 6.72 Å", "energy_meV_per_magnetic_atom": -19.0}, {"order": "parallel spins", "energy_meV_per_magnetic_atom": 0}]}, "structure": {"cell": {"a": 11.15, "b": 7.433, "c": 7.728}, "sites": [["La", "4a", 0, 0, 0], ["La", "8g", 0.2189, 0.3148, 0.25], ["Tc", "4b", 0, 0.5, 0], ["O", "4c", 0, 0.4247, 0.25], ["O", "8g", 0.1299, 0.0295, 0.25], ["O", "16h", 0.1232, 0.3181, 0.5393]], "relaxed_in": "r²SCAN", "starting_structure": "a guess, made by putting other elements into another crystal's structure, and relaxing or resizing it with learned potentials"}, "ground_state": {"method": "r²SCAN", "program": "dft", "energy_above_hull_meV_per_atom": 6}, "notes_on_the_results": {"notes": ["By their coarse meshes of k-points, the list's energies can be several meV off.", "Spins are opposed in all of the Tc–Tc pairs at 3.86 Å. The spins form alternating (001) layers, 3.9 Å apart. The pairs that O bridges at over 140° are Tc–O–Tc at 3.86 Å (148°), all opposed.", "This is the lowest state found from ten collinear starts. The list's distances and energies, per Tc, are from rougher runs with fewer k-points, on the structure relaxed from parallel spins. With the two compared states relaxed and with the full k-points, this state lies 27 meV per Tc below parallel spins. The list leaves out further states, from +4.9 up. In the list, the state at 0 is a metal.", "Without a U, the gap in r²SCAN of a compound with moments on an open d shell can be several times too narrow."]}}